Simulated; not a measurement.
{"material": "Pm-3m SrTiO₃(110) on P-4m2 HgCdTe₂(100) [zincblende (110)]", "family": "junctions of semiconductors and insulators", "design": {"substrate": "HgCdTe2", "film": "SrTiO3", "fit": 1}, "method": "One abrupt interface between two stoichiometric slabs in vacuum, at 0 K, with the film strained to the substrate. Indices are on the axes of each space group's standard setting. Each crystal was relaxed beforehand in r²SCAN+rVV10 in VASP. The learned potential PET-MAD ranked its faces and endings, and with D3 chose the arrangement, and but for magnetic metals and some other magnets set the film's thinning and inner displacements and each slab's far face, which DFT holds as they are. r²SCAN+rVV10 in our DFT code (PAW, 480 eV, dipole correction) relaxed up to 6 Å on each side of the interface, and the same atoms of each slab alone, for up to three pairs of endings. The values are those of the pair with the highest work of separation less the cost of its two cuts, which is the potential's less what the bare slabs gain in DFT. Band edges are those of the unstrained bulk crystals in HSE06, plus any spin–orbit shift from r²SCAN in VASP, lined up by the atoms' potentials in each slab's middle, and followed to the interface along any field there.", "check_against_measurements": {"summary": "The valence offsets were compared with published measurements on 103 pairs, whatever face was measured, and the conduction offsets on 40, many of them derived from measured gaps. They were 0.91 and 0.93 eV off (root mean square). Half of the valence offsets were within 0.38 eV, but 19 missed by over 1 eV, and the worst by 3.9 eV. Sorted afterwards, those with a face that is said to be made neutral by a partly filled plane, or with a warning of a field, did no better than predicting no change, and those with a gap of over 6 eV were about 1.2 eV off. The work and the dipole are unchecked. About a fifth of the library was added after this comparison: most of its magnets, ordered alloys and semimetals, every crystal of over 24 atoms, and those with Pr, Nd or a noble gas.", "properties": {"valence offset": {"bar": "missed, with a mean error in a change of 0.92 eV, against a bar of 0.35 and 1.76 for predicting no change", "least_change_taken_as_resolved": "0.95 eV"}, "conduction offset": {"bar": "missed, with a mean error in a change of 0.70 eV, against a bar of 0.35 and 1.42 for predicting no change", "least_change_taken_as_resolved": "0.95 eV"}}}, "warnings": ["Spin–orbit coupling may close or invert HgCdTe₂'s gap, which these edges don't allow for, so they may be out by a few tenths of an eV.", "Under this face, HgCdTe₂'s ordered cell has planes with unlike shares of Hg and Cd, where a random alloy's are alike. So its bare levels and the values belong to this ordering and ending, and needn't be the alloy's.", "HgCdTe₂ is a small ordered cell, which stands for a crystal whose mixed atoms are usually disordered. Its gap and band edges may differ from a random one's by a few tenths of an eV.", "Nothing tests how far the two crystals would react in time, or whether this interface could be grown. Other faces, endings or oxygen contents can give very different values."], "caution": "Some of these results are doubtful; see the notes after them.", "substrate": {"formula": "HgCdTe2", "space_group": "P-4m2", "lattice_lengths_A": [4.609, 4.609, 6.555], "face": "(100)", "cells_in_the_ending": 1, "outer_planes_before_relaxing": "CdTe, HgTe at 2.3 Å", "on_the_relaxed_bare_face": "each element's outermost atom lies at a depth of 0.0 Å for Te, 0.8 Å for Cd and 2.4 Å for Hg", "hse06_gap_eV": 0.43, "r2scan_rvv10_gap_without_spin_orbit_coupling_eV": 0.29, "spin_orbit_coupling_included": true, "bare_ionisation_energy_eV": 5.11, "bare_electron_affinity_eV": 4.68}, "film": {"formula": "SrTiO3", "space_group": "Pm-3m", "lattice_lengths_A": [3.902, 3.902, 3.902], "face": "(110)", "cells_in_the_ending": 1, "outer_planes_before_relaxing": "O, SrTiO at 1.4 Å, O₂ at 2.8 Å (the cut goes through a plane of O₂, and leaves it partly filled, with O)", "on_the_relaxed_bare_face": "each element's outermost atom lies at a depth of 0.0 Å for O, 1.0 Å for Ti and 1.1 Å for Sr", "note": "The lattice lengths are the unstrained crystal's, and the bare levels the strained film's.", "hse06_gap_eV": 3.34, "r2scan_rvv10_gap_without_spin_orbit_coupling_eV": 2.27, "spin_orbit_coupling_included": true, "bare_ionisation_energy_eV": 7.53, "bare_electron_affinity_eV": 4.2}, "fit": "3 cells of SrTiO₃(110) on 2 of HgCdTe₂(100), with [1-11] along [001], in 60.4 Å² and 145 atoms; the film is strained by −3.0% and −3.6% in the plane and +2.2% along its normal", "values": {"valence_offset_eV": -2.51, "conduction_offset_eV": 0.39, "work_of_separation_J_per_m2": 0.33, "shortest_distance_across_A": 2.26, "interface_dipole_eV": -0.09, "alignment": "straddling (type I), with the lower conduction edge in HgCdTe₂ and the higher valence edge in HgCdTe₂"}, "standard_errors": {}, "definitions": {"valence_offset_eV": "The film's valence edge less the substrate's.", "conduction_offset_eV": "The film's conduction edge less the substrate's.", "work_of_separation_J_per_m2": "The energy to part the interface into two relaxed slabs, with the film still strained.", "shortest_distance_across_A": "The shortest distance between an atom of the substrate and one of the film.", "interface_dipole_eV": "How far joining raises the film's levels against the substrate's, from where a common vacuum level puts them."}, "search": ["the learned potential PET-MAD, with D3's dispersion, relaxed 32 placings of 2 pairs of endings, and has a work of separation of 0.37 J/m² for this one", "HgCdTe₂ ends, before relaxing and in one cell of its face, in CdTe, HgTe at 2.3 Å", "SrTiO₃ ends, before relaxing and in one cell of its face, in O, SrTiO at 1.4 Å, O₂ at 2.8 Å (the cut goes through a plane of O₂, and leaves it partly filled, with O)", "HgCdTe₂'s indices are on its ordered cell's axes, and its (100) is the (110) face of its parent zincblende"], "other_endings": ["in the same DFT with HgCdTe₂ ending in HgTe, CdTe at 2.3 Å, which ranks 0.10 J/m² behind: valence offset −2.15 eV, conduction offset +0.76 eV, dipole +0.17 eV and work of separation 0.23 J/m², with a bare ionisation energy of 5.22 eV for HgCdTe₂ and O–Te nearest across (its joined cell's furthest atom, of Hg, moved 0.76 Å)"], "bonding": "shortest distance across 2.26 Å (O–Cd, the film's atom first); contacts within 1.17 times their covalent radii and 0.7 Å of both atoms' shortest: O–Cd 3.3 per nm² at 2.26–2.28 Å, Ti–Te 1.7 per nm² at 3.11 Å, Sr–Te 1.7 per nm² at 3.50 Å", "structure": {"cell_A": [[0.0, 6.555, 0.0], [-9.218, 0.0, 0.0], [0.0, 0.0, 56.0]], "symbols": "Hg Te Cd Te Hg Te Cd Te Hg Te Cd Te Hg Te Cd Te Hg Te Cd Te Hg Te Cd Te Hg Te Cd Te Hg Te Cd Te Hg Te Cd Te Hg Te Cd Te O Sr Ti O O O Sr Ti O O O Sr Ti O O O Sr Ti O O O Sr Ti O O O Sr Ti O O O Sr Ti O O O Sr Ti O O O Sr Ti O O O Sr Ti O O O Sr Ti O O O Sr Ti O O O Sr Ti O O O Sr Ti O O O Sr Ti O O O Sr Ti O O O Sr Ti O O O Sr Ti O O O Sr Ti O O O Sr Ti O O O Sr Ti O O", "substrate_atoms": 40, "positions_from_the_learned_potential_A": [[-4.61, 6.11, 7.78], [-2.31, 4.78, 6.98], [-2.3, 3.36, 9.42], [-4.61, 1.7, 9.53], [-4.61, 0.0, 11.81], [-2.3, 4.91, 11.81], [-2.3, 3.28, 14.11], [-4.61, 1.65, 14.11], [-4.61, 0.0, 16.42], [-2.3, 4.91, 16.42], [-2.3, 3.28, 18.72], [-4.61, 1.65, 18.72], [-4.61, 0.0, 21.02], [-2.3, 4.91, 21.02], [-2.3, 3.28, 23.33], [-4.61, 1.65, 23.33], [-4.67, 0.22, 25.86], [-2.43, 4.84, 25.74], [-2.06, 2.72, 27.66], [-4.81, 2.09, 27.94], [-0.0, 6.11, 7.78], [-6.92, 4.78, 6.98], [-6.91, 3.36, 9.42], [-9.22, 1.7, 9.53], [0.0, 0.0, 11.81], [-6.91, 4.91, 11.81], [-6.91, 3.28, 14.11], [0.0, 1.65, 14.11], [0.0, 0.0, 16.42], [-6.91, 4.91, 16.42], [-6.91, 3.28, 18.72], [0.0, 1.65, 18.72], [0.0, 0.0, 21.02], [-6.91, 4.91, 21.02], [-6.91, 3.28, 23.33], [0.0, 1.65, 23.33], [-0.12, 6.33, 25.4], [-6.89, 5.0, 25.52], [-7.31, 3.43, 27.73], [-8.97, 1.15, 27.85], [-1.21, 2.24, 49.02], [-2.14, 0.28, 47.86], [-2.03, 3.4, 48.01], [-0.75, 4.86, 48.22], [-2.99, 4.78, 46.58], [-1.49, 2.63, 46.44], [-0.63, 4.69, 45.07], [-3.69, 5.75, 45.13], [-2.2, 0.36, 45.12], [-1.41, 2.53, 43.7], [-2.95, 4.71, 43.7], [-2.18, 0.34, 42.3], [-2.18, 3.62, 42.3], [-0.65, 4.71, 42.3], [-2.95, 4.71, 40.89], [-1.41, 2.53, 40.89], [-0.65, 4.71, 39.48], [-3.72, 5.8, 39.48], [-2.18, 0.34, 39.48], [-1.41, 2.53, 38.07], [-2.95, 4.71, 38.07], [-2.18, 0.34, 36.66], [-2.18, 3.62, 36.66], [-0.65, 4.71, 36.66], [-2.93, 4.71, 35.19], [-1.43, 2.5, 35.28], [-0.62, 4.73, 33.91], [-3.73, 5.81, 33.82], [-2.21, 0.41, 33.76], [-1.39, 2.7, 32.52], [-3.02, 4.88, 32.33], [-2.07, 0.44, 31.06], [-2.11, 3.59, 31.14], [-0.76, 4.97, 30.82], [-1.46, 2.59, 29.83], [-4.28, 0.05, 49.02], [-5.21, 4.65, 47.86], [-5.1, 1.21, 48.01], [-3.83, 2.68, 48.22], [-6.07, 2.59, 46.58], [-4.56, 0.44, 46.44], [-3.71, 2.5, 45.07], [-6.76, 3.57, 45.13], [-5.27, 4.73, 45.12], [-4.49, 0.34, 43.7], [-6.02, 2.53, 43.7], [-5.26, 4.71, 42.3], [-5.26, 1.43, 42.3], [-3.72, 2.53, 42.3], [-6.02, 2.53, 40.89], [-4.49, 0.34, 40.89], [-3.72, 2.53, 39.48], [-6.79, 3.62, 39.48], [-5.26, 4.71, 39.48], [-4.49, 0.34, 38.07], [-6.02, 2.53, 38.07], [-5.26, 4.71, 36.66], [-5.26, 1.43, 36.66], [-3.72, 2.53, 36.66], [-6.01, 2.51, 35.2], [-4.47, 0.32, 35.3], [-3.73, 2.51, 33.86], [-6.76, 3.55, 33.81], [-5.27, 4.7, 33.79], [-4.65, 0.45, 32.6], [-6.19, 2.56, 32.36], [-5.27, 4.57, 31.08], [-5.08, 1.15, 30.9], [-3.8, 2.61, 31.08], [-4.18, 6.45, 30.1], [-7.35, 4.42, 49.02], [-8.28, 2.46, 47.86], [-8.17, 5.58, 48.01], [-6.9, 0.49, 48.22], [-9.14, 0.41, 46.58], [-7.63, 4.81, 46.44], [-6.78, 0.32, 45.07], [-0.61, 1.38, 45.13], [-8.34, 2.55, 45.12], [-7.56, 4.71, 43.7], [-9.1, 0.34, 43.7], [-8.33, 2.53, 42.3], [-8.33, 5.8, 42.3], [-6.79, 0.34, 42.3], [-9.1, 0.34, 40.89], [-7.56, 4.71, 40.89], [-6.79, 0.34, 39.48], [-0.65, 1.43, 39.48], [-8.33, 2.53, 39.48], [-7.56, 4.71, 38.07], [-9.1, 0.34, 38.07], [-8.33, 2.53, 36.66], [-8.33, 5.8, 36.66], [-6.79, 0.34, 36.66], [-9.11, 0.33, 35.22], [-7.55, 4.74, 35.26], [-6.8, 0.33, 33.84], [-0.6, 1.4, 33.86], [-8.38, 2.59, 33.92], [-7.64, 4.79, 32.43], [-9.08, 0.46, 32.37], [-8.33, 2.45, 31.04], [-8.2, 5.62, 30.91], [-6.86, 0.43, 30.76], [-7.44, 4.42, 29.77]], "relaxed_positions_A": [[-4.61, 6.11, 7.78], [-2.31, 4.78, 6.98], [-2.3, 3.36, 9.42], [-4.61, 1.7, 9.53], [-4.61, 0.0, 11.81], [-2.3, 4.91, 11.81], [-2.3, 3.28, 14.11], [-4.61, 1.65, 14.11], [-4.61, 0.0, 16.42], [-2.3, 4.91, 16.42], [-2.3, 3.28, 18.72], [-4.61, 1.65, 18.72], [-4.61, 0.0, 21.02], [-2.3, 4.91, 21.02], [-2.3, 3.28, 23.33], [-4.61, 1.65, 23.33], [-4.68, 0.26, 25.88], [-2.45, 4.83, 25.76], [-2.01, 2.67, 27.65], [-4.8, 2.15, 27.95], [-0.0, 6.11, 7.78], [-6.92, 4.78, 6.98], [-6.91, 3.36, 9.42], [-9.22, 1.7, 9.53], [0.0, 0.0, 11.81], [-6.91, 4.91, 11.81], [-6.91, 3.28, 14.11], [0.0, 1.65, 14.11], [0.0, 0.0, 16.42], [-6.91, 4.91, 16.42], [-6.91, 3.28, 18.72], [0.0, 1.65, 18.72], [0.0, 0.0, 21.02], [-6.91, 4.91, 21.02], [-6.91, 3.28, 23.33], [0.0, 1.65, 23.33], [-0.15, 6.28, 25.34], [-6.88, 5.02, 25.49], [-7.35, 3.45, 27.7], [-8.92, 1.1, 27.83], [-1.21, 2.24, 49.0], [-2.13, 0.28, 47.84], [-2.03, 3.4, 47.99], [-0.75, 4.87, 48.2], [-2.99, 4.78, 46.56], [-1.48, 2.63, 46.42], [-0.63, 4.69, 45.05], [-3.68, 5.76, 45.11], [-2.2, 0.37, 45.11], [-1.41, 2.53, 43.69], [-2.95, 4.72, 43.69], [-2.18, 0.35, 42.28], [-2.18, 3.62, 42.28], [-0.64, 4.72, 42.28], [-2.95, 4.72, 40.87], [-1.41, 2.53, 40.87], [-0.64, 4.72, 39.46], [-3.72, 5.81, 39.46], [-2.18, 0.35, 39.46], [-1.41, 2.53, 38.05], [-2.95, 4.72, 38.05], [-2.18, 0.35, 36.64], [-2.18, 3.62, 36.64], [-0.64, 4.72, 36.64], [-2.93, 4.73, 35.19], [-1.43, 2.52, 35.26], [-0.63, 4.74, 33.89], [-3.73, 5.82, 33.8], [-2.21, 0.42, 33.75], [-1.38, 2.71, 32.51], [-3.01, 4.87, 32.32], [-2.08, 0.43, 31.04], [-2.11, 3.59, 31.12], [-0.76, 4.98, 30.79], [-1.44, 2.57, 29.83], [-4.28, 0.06, 49.0], [-5.21, 4.65, 47.84], [-5.1, 1.22, 47.99], [-3.82, 2.68, 48.2], [-6.06, 2.6, 46.56], [-4.56, 0.45, 46.42], [-3.7, 2.51, 45.05], [-6.76, 3.57, 45.11], [-5.27, 4.74, 45.11], [-4.49, 0.35, 43.69], [-6.02, 2.53, 43.69], [-5.25, 4.72, 42.28], [-5.25, 1.44, 42.28], [-3.72, 2.53, 42.28], [-6.02, 2.53, 40.87], [-4.49, 0.35, 40.87], [-3.72, 2.53, 39.46], [-6.79, 3.62, 39.46], [-5.25, 4.72, 39.46], [-4.49, 0.35, 38.05], [-6.02, 2.53, 38.05], [-5.25, 4.72, 36.64], [-5.25, 1.44, 36.64], [-3.72, 2.53, 36.64], [-6.01, 2.52, 35.19], [-4.47, 0.33, 35.28], [-3.73, 2.53, 33.84], [-6.77, 3.56, 33.79], [-5.27, 4.72, 33.78], [-4.64, 0.46, 32.58], [-6.18, 2.57, 32.34], [-5.27, 4.56, 31.06], [-5.09, 1.15, 30.88], [-3.78, 2.6, 31.08], [-4.19, 6.45, 30.07], [-7.35, 4.43, 49.0], [-8.28, 2.47, 47.84], [-8.17, 5.59, 47.99], [-6.9, 0.5, 48.2], [-9.14, 0.41, 46.56], [-7.63, 4.82, 46.42], [-6.78, 0.32, 45.05], [-0.61, 1.39, 45.11], [-8.34, 2.55, 45.11], [-7.56, 4.72, 43.69], [-9.09, 0.35, 43.69], [-8.33, 2.53, 42.28], [-8.33, 5.81, 42.28], [-6.79, 0.35, 42.28], [-9.09, 0.35, 40.87], [-7.56, 4.72, 40.87], [-6.79, 0.35, 39.46], [-0.64, 1.44, 39.46], [-8.33, 2.53, 39.46], [-7.56, 4.72, 38.05], [-9.09, 0.35, 38.05], [-8.33, 2.53, 36.64], [-8.33, 5.81, 36.64], [-6.79, 0.35, 36.64], [-9.12, 0.34, 35.21], [-7.55, 4.75, 35.24], [-6.8, 0.33, 33.82], [-0.61, 1.41, 33.84], [-8.37, 2.59, 33.91], [-7.65, 4.79, 32.42], [-9.09, 0.46, 32.35], [-8.33, 2.46, 31.01], [-8.21, 5.62, 30.89], [-6.85, 0.42, 30.76], [-7.44, 4.42, 29.76]], "largest_force_eV_per_A": 0.019}, "notes_on_the_results": {"warnings": ["In the slab of SrTiO₃, the elements' potentials have shifted from the bulk's by amounts that differ by 0.35 eV, and their mean places its edges.", "SrTiO₃'s bare levels, and so the dipole, are those of its partly filled plane, and may be far from a real surface's. So may the line-up, where the crystals hardly bond."]}, "run_times": ["structure search with the learned potential PET-MAD and D3 (145 atoms): 709 s on 16 vCPUs (AMD EPYC).", "r²SCAN+rVV10 potentials and edges of a bulk crystal in our DFT code, 2 runs (4 to 5 atoms): 4 s each on 16 vCPUs (AMD EPYC).", "HSE06 band edges of a bulk crystal in our DFT code, 2 runs (4 to 5 atoms): 5 to 8 s each on 16 vCPUs (AMD EPYC, Intel Xeon).", "r²SCAN+rVV10 relaxation of a slab in our DFT code, 5 runs (40 to 145 atoms): 91 to 1,706 s each on 16 vCPUs (AMD EPYC, Intel Xeon).", "r²SCAN+rVV10 single point of a slab in our DFT code, 5 runs (40 to 145 atoms): 25 to 247 s each on 16 vCPUs (AMD EPYC, Intel Xeon)."]}